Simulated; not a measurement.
{"film": "amorphous In–Y oxide (In:Y = 5:1)", "defect": "one H in an oxygen vacancy", "series": "Single H atoms in oxygen vacancies in amorphous In–Y oxide (In:Y = 5:1), from site to site", "method": "Plane-wave PAW DFT in our DFT code, at the one k-point (¼, ¼, ¼) and at the film's own fixed lattice. r²SCAN found the structures, with the middle of a smooth cutoff at 330 eV in the searches and then at 540 eV. HSE06, DD-PBE0 and HISS are single points at those structures, at 510 eV. DD-PBE0 has 1/ε∞ = 0.248 of exact exchange, by the film's calculated ε∞, and HISS is a double range-separated hybrid. An even number of electrons was relaxed without spin, and then tested for a lower magnetic state in r²SCAN, but in the hybrids only at saddles with a narrow gap. \"HSE06, relaxed\" is no single point, but has each structure converged again in HSE06. At each charge DFT relaxed starting structures about the site, and for a full shell that stayed there a learned potential proposed more. The lowest form at the site was taken, which needn't be the lowest in the cell. Where hops were searched, it then settled, step by step, into any lower minimum that it reaches with its electrons kept, either over less than 0.2 eV or, if that minimum is no hop away, by a way no higher than its lowest hop. Values are for the settled form unless they say otherwise. Only forms with the H on metal were searched, and a hydroxyl beside trapped electrons may lie lower, as one did by 1.1 eV in r²SCAN in a cell of amorphous SnO₂. Further electrons count as the defect's if a metal within 4.2 Å of the H has a good share of them, so their trap may be a new bond beside it. Some starts at −1 moved metals, an O or the H by 1 to 3 Å to make room for one, and how fast such a form arises is unknown. The learned potential followed up only the first round of those starts, and only where that gave a new or lower form. A hop moves an O or H by over 1.5 Å to another site, or changes what an H is bonded to. It keeps any trapped electrons at every minimum and saddle on its way, and in r²SCAN has a barrier back of at least 0.15 eV. Its barrier is r²SCAN's highest saddle over the start, with no zero-point energy or correction for images. Where it has several, those within 0.1 eV of that one were tested too, and some lower ones, as where its prefactor is large. Its rate adds the waiting time over any of them that lengthens the wait by a quarter or more in some method. An untested one may still be the slowest. A rate is along that one way, and counts no time in any minimum but the start. A hop's end may fall further. A single hop may be undone, so these aren't the activation energies of diffusion. Climbing-image nudged elastic bands (NEBs) ran towards the likeliest neighbouring minima. A saddle was sought at each hump, and any that converged was relaxed down both sides, until saddles, or NEBs with no hump, joined the two ends, or a few rounds had run. The lowest hops found are given, with each sort of end in turn. Rates are from harmonic transition-state theory with quantum modes and no thermal expansion, times Skodje and Truhlar's tunnelling factor for a parabolic barrier. A prefactor is one saddle's rate divided by exp(−barrier/kT), so it includes the zero-point energy, which the barrier leaves out. Every method's rate has r²SCAN's prefactor, in which any other mode within 15 cm⁻¹ of zero counts as 15. The modes are the whole cell's, at the lower cutoff. Structures and charges are r²SCAN's. A metal counts as bonded to O and to H within 2.65 and 2.45 Å for In and 2.95 and 2.7 Å for Y. A bond to O is broken or made if it passes that by 0.15 Å on both sides. Coordinates are in Å from the O, the vacant site, the H or the middle of two H.", "film's_making": "The film is modelled by 6 cubic and periodic cells of 150 atoms, with no surface and no hydrogen of their own. They're fully oxidised (In at +3, Y at +3), so no cation dopes them, and they have no carriers. A learned potential cooled each from a melt, at 30 K/ps from 1,900 to 700 K, at no pressure. Its cations began mixed at random, and cells so small can't show whether they would separate. 2 more of this film's cells were dropped for beginning to crystallise. r²SCAN relaxed the cells to zero pressure, though a cube keeps a shear stress, mostly of 1 to 2 GPa, and aged them: it put a vacancy (neutral, and +2) or a proton at each O, or a hydride beside each metal atom, relaxed, undid that and relaxed again, and kept forms that were over 0.04 eV lower with no O–O or metal–metal bond. A wider search can still find lower ones. A sputtered or ALD film isn't made so, and its structure may differ.", "known_errors": "A random sample of defects was repeated, across some tens of amorphous oxides of In or Sn with various other cations. At the same structures, 55 r²SCAN barriers differed in VASP by 0.04 eV (root mean square; 5% of their mean). Against the RPA at the same structures, 227 barriers differed by 14% of their mean in r²SCAN, 8% in HSE06, 7% in DD-PBE0 and 18% in HISS (root mean squares). On average r²SCAN's were 7% lower, and HISS's 7% higher. The following tests are of the same methods in amorphous In–Ga–Zn oxides, and not in this film. At 34 sites r²SCAN's search was repeated with twice the effort and another seed. Of their 50 lowest barriers, 37 stayed within 0.05 eV. The rest moved by a median of 24%, and three several-fold, mostly as the defect began in another form. At the full cutoff and with opposite finite differences, 12 hops' r²SCAN prefactors moved by 0.08 of a decade (root mean square; 20%), but the harmonic approximation itself wasn't tested. Converged again in cells eight times as large, in r²SCAN at the lower cutoff, 61 barriers moved by 0.10 eV (root mean square; 12% of their mean), and most where the defect rearranges the film widely. Nine more had saddles whose filled level lay over r²SCAN's conduction edge or within 0.3 eV of it, and at least four of those ionised. Even with their electrons kept at the defect, the nine fell by 25% on average (17% in HSE06 at those structures), and two by over 75%.", "lab_check": "Nothing that this method gives for defects in this film has been checked against measurements. Against six measured amorphous oxides with Sn or Mg, HSE06's gaps were on average 31% too narrow, and HISS's and DD-PBE0's 12 and 15% off (root mean squares). What follows is of the same method in oxides of In, Ga and Zn alone. We found no measured barrier or rate that is known to be this defect's, so these values are unchecked. Models of films' anneals and transistors' drift that were built on like calculations have missed their tests against measurements.", "cell": {"atoms": "In50 Y10 O90", "side_Å": 12.6, "film's_density_g/cm³": 6.63}, "site": "cell 6, site 131 (In4), an O that was chosen at random, apart from its cell's others", "charges": [{"charge": "+1", "start": {"vacant_O_site_in_the_perfect_film": {"its_metals_(and_how_many_O_each_has)": "In at 2.08 Å (5 O), In at 2.16 Å (6 O), In at 2.17 Å (6 O), In at 2.18 Å (6 O)", "Bader_charge_e": -1.29, "electron's_potential_energy_over_the_mean_at_O_eV": -0.14}, "hydrogen_is": "H on metal", "hydrogen": [{"nearest_O_Å": 2.489, "its_metals": "In at 1.93 Å (4 O), In at 2.16 Å (5 O), In at 2.29 Å (5 O), In at 2.42 Å (5 O)", "Bader_charge_e": -0.52}]}, "search": "36 relaxations at neighbouring places, 28 NEBs and 36 saddles", "ionising": "It can give electrons to the conduction band, as it becomes a hydroxyl. In r²SCAN the lowest such way found has its top 1.20 eV over the start. That is only an upper bound, and has no rate, since the band lies well over its true edge at this k-point. That way is lower than any hop that was found at this charge, so in r²SCAN it would probably ionise first.", "hops": [{"hop": "from H on metal to a hydroxyl", "saddles_on_the_way": 1, "H_moves_Å": [2.76], "film's_change": {"furthest_move": "O by 0.40 Å", "bonds_broken": "1 In–O"}, "saddle": {"its_unstable_mode_moves_most": "H", "hydrogen": [{"nearest_O_Å": 1.464, "its_metals": "In at 1.93 Å (4 O), In at 2.09 Å (4 O), In at 2.45 Å (6 O)", "Bader_charge_e": -0.1}], "atoms_within_3.5_Å_of_the_moving_H_xyz": "H 0.00 0.00 0.00; O 0.15 0.64 1.31; In 0.27 -1.91 0.11; In 0.37 0.59 -1.97; O -1.62 1.16 -1.10; In 2.21 0.76 0.73; O 2.31 -1.21 -0.04; In -1.21 2.27 0.83; O 1.82 1.86 -1.15; O -1.82 -2.21 -0.06; In -2.67 -0.68 -1.40; O 0.84 -2.46 2.03; In 0.43 -0.67 3.22; O 1.69 -0.88 -2.77", "imaginary_wavenumber_cm⁻¹": 1281}, "end": {"hydrogen_is": "a hydroxyl", "hydrogen": [{"nearest_O_Å": 0.974, "next_O_Å": 2.3, "between_those_O_Å": 2.94, "nearest_O's_metals": "In at 2.23 Å (6 O), In at 2.26 Å (6 O), In at 2.41 Å (6 O)", "Bader_charge_e": 0.51}], "trapped_electrons": {"of_the_highest_filled_level": "In with 4 O has 14% (and gains 0.50 e), In with 4 O has 10% (and gains 0.42 e)", "closest_of_those_metals": "In–In at 3.22 Å, against 3.46 in the perfect film"}}, "end_over_the_start_eV": {"r²SCAN": 0.6, "HSE06": 0.5, "DD-PBE0": 0.52, "HISS": 0.71, "HSE06, relaxed": 0.49}, "barrier_eV": {"r²SCAN": 1.58, "HSE06": 1.59, "DD-PBE0": 1.6, "HISS": 1.8, "HSE06, relaxed": 1.59}, "barrier's_range_across_methods": {"eV": 0.22, "percent_of_their_mean": 14}, "zero-point_change_eV": -0.05, "rates": {"100 °C": {"prefactor_THz": 140.0, "log10_of_the_rate_per_second": {"r²SCAN": -7.2, "HSE06": -7.3, "DD-PBE0": -7.5, "HISS": -10.2, "HSE06, relaxed": -7.3}, "range_in_decades": 3.0, "H's_rate_over_D's": 3.3}, "250 °C": {"prefactor_THz": 57.0, "log10_of_the_rate_per_second": {"r²SCAN": -1.5, "HSE06": -1.5, "DD-PBE0": -1.7, "HISS": -3.6, "HSE06, relaxed": -1.6}, "range_in_decades": 2.1, "H's_rate_over_D's": 2.0}, "400 °C": {"prefactor_THz": 42.0, "log10_of_the_rate_per_second": {"r²SCAN": 1.8, "HSE06": 1.7, "DD-PBE0": 1.6, "HISS": 0.1, "HSE06, relaxed": 1.7}, "range_in_decades": 1.6, "H's_rate_over_D's": 1.7}}}, {"hop": "from H on metal to a hydroxyl", "saddles_on_the_way": 1, "H_moves_Å": [2.24], "film's_change": {"furthest_move": "O by 0.56 Å", "move_over_0.5_Å": "1 O", "bonds_broken": "1 In–O"}, "saddle": {"its_unstable_mode_moves_most": "H", "hydrogen": [{"nearest_O_Å": 1.403, "next_O_Å": 2.51, "between_those_O_Å": 3.03, "nearest_O's_metals": "In at 2.17 Å (5 O), In at 2.19 Å (6 O), In at 2.20 Å (6 O)", "its_metals": "In at 1.83 Å (3 O), In at 2.27 Å (5 O), In at 2.35 Å (5 O)", "Bader_charge_e": -0.1}], "atoms_within_3.5_Å_of_the_moving_H_xyz": "H 0.00 0.00 0.00; O -1.03 0.95 0.08; In 1.36 0.39 -1.16; In -2.04 -0.91 -0.41; In 0.95 -1.80 1.17; O 0.91 0.31 2.32; O -1.06 -2.30 0.98; In -0.39 2.03 1.88; O 0.40 1.42 -2.67; In -1.55 1.99 -1.77; O 2.62 1.73 -0.17; O 3.00 -1.31 0.89; O 2.66 -1.06 -1.86; O -2.57 0.00 -2.30; In 2.93 0.63 1.73", "imaginary_wavenumber_cm⁻¹": 1311}, "end": {"hydrogen_is": "a hydroxyl", "hydrogen": [{"nearest_O_Å": 0.981, "next_O_Å": 2.31, "between_those_O_Å": 2.98, "nearest_O's_metals": "In at 2.25 Å (6 O), In at 2.25 Å (6 O), In at 2.27 Å (5 O)", "Bader_charge_e": 0.49}], "trapped_electrons": {"of_the_highest_filled_level": "In with 3 O has 20% (and gains 0.81 e), In with 5 O has 7% (and gains 0.22 e)", "closest_of_those_metals": "In–In at 3.08 Å, against 3.46 in the perfect film"}}, "end_over_the_start_eV": {"r²SCAN": 0.94, "HSE06": 0.81, "DD-PBE0": 0.82, "HISS": 0.92, "HSE06, relaxed": 0.79}, "barrier_eV": {"r²SCAN": 1.6, "HSE06": 1.57, "DD-PBE0": 1.58, "HISS": 1.71, "HSE06, relaxed": 1.57}, "barrier's_range_across_methods": {"eV": 0.15, "percent_of_their_mean": 9}, "zero-point_change_eV": -0.04, "rates": {"100 °C": {"prefactor_THz": 270.0, "log10_of_the_rate_per_second": {"r²SCAN": -7.2, "HSE06": -6.7, "DD-PBE0": -6.9, "HISS": -8.7, "HSE06, relaxed": -6.7}, "range_in_decades": 2.0, "H's_rate_over_D's": 3.5}, "250 °C": {"prefactor_THz": 110.0, "log10_of_the_rate_per_second": {"r²SCAN": -1.4, "HSE06": -1.1, "DD-PBE0": -1.2, "HISS": -2.4, "HSE06, relaxed": -1.0}, "range_in_decades": 1.4, "H's_rate_over_D's": 2.0}, "400 °C": {"prefactor_THz": 82.0, "log10_of_the_rate_per_second": {"r²SCAN": 1.9, "HSE06": 2.2, "DD-PBE0": 2.1, "HISS": 1.1, "HSE06, relaxed": 2.2}, "range_in_decades": 1.1, "H's_rate_over_D's": 1.7}}}, {"hop": "H moves among the metals", "saddles_on_the_way": 1, "H_moves_Å": [4.7], "film's_change": {"furthest_move": "O by 0.29 Å", "bonds_broken": "1 In–O"}, "saddle": {"its_unstable_mode_moves_most": "H", "hydrogen": [{"nearest_O_Å": 2.063, "its_metals": "In at 1.80 Å (4 O), In at 1.88 Å (4 O), In at 2.32 Å (6 O)", "Bader_charge_e": -0.42}], "atoms_within_3.5_Å_of_the_moving_H_xyz": "H 0.00 0.00 0.00; In -0.04 -0.04 -1.80; In 1.43 -0.18 1.22; O -0.60 -0.69 1.85; O 1.48 1.22 -1.24; O -2.11 0.06 -0.92; In -1.72 1.13 1.07; O 1.62 -2.08 0.29; In -0.36 -2.69 0.66; O -1.04 2.69 -0.19; O 1.03 -1.74 -2.44; O 2.55 1.52 1.46", "imaginary_wavenumber_cm⁻¹": 374}, "end": {"hydrogen_is": "H on metal", "hydrogen": [{"nearest_O_Å": 2.43, "its_metals": "In at 1.91 Å (5 O), In at 1.96 Å (5 O), Y at 2.61 Å (6 O)", "Bader_charge_e": -0.5}]}, "end_over_the_start_eV": {"r²SCAN": 1.23, "HSE06": 1.22, "DD-PBE0": 1.22, "HISS": 1.24, "HSE06, relaxed": 1.22}, "barrier_eV": {"r²SCAN": 2.11, "HSE06": 2.04, "DD-PBE0": 2.05, "HISS": 2.08, "HSE06, relaxed": 2.04}, "barrier's_range_across_methods": {"eV": 0.07, "percent_of_their_mean": 4}, "zero-point_change_eV": 0.02, "rates": {"100 °C": {"prefactor_THz": 10.0, "log10_of_the_rate_per_second": {"r²SCAN": -15.5, "HSE06": -14.5, "DD-PBE0": -14.6, "HISS": -15.0, "HSE06, relaxed": -14.6}, "range_in_decades": 1.0, "H's_rate_over_D's": 1.1}, "250 °C": {"prefactor_THz": 14.0, "log10_of_the_rate_per_second": {"r²SCAN": -7.2, "HSE06": -6.5, "DD-PBE0": -6.6, "HISS": -6.9, "HSE06, relaxed": -6.5}, "range_in_decades": 0.7, "H's_rate_over_D's": 1.1}, "400 °C": {"prefactor_THz": 16.0, "log10_of_the_rate_per_second": {"r²SCAN": -2.6, "HSE06": -2.1, "DD-PBE0": -2.1, "HISS": -2.4, "HSE06, relaxed": -2.1}, "range_in_decades": 0.5, "H's_rate_over_D's": 1.2}}}]}], "note_on_the_runs": "A run of rough relaxations has up to four, with the time of all and the steps of the longest.", "run_times": ["rough r²SCAN relaxations of a search, in our DFT code, 9 runs (150 atoms): 371 to 1,311 s each on 4 vCPUs (AMD EPYC, AMD EPYC 9755, Intel Xeon).", "rough r²SCAN bands, with their saddles and descents, in our DFT code, 28 runs (150 atoms): 196 to 8,969 s each on 4 vCPUs (AMD EPYC, AMD EPYC 9755, Intel Xeon).", "r²SCAN saddle search and single point, in our DFT code, 4 runs (150 atoms): 238 to 941 s each on 8 vCPUs (AMD EPYC, Intel Xeon).", "single points in HSE06, DD-PBE0, HISS, with the search for lower states, in our DFT code, 6 runs (150 atoms): 46 to 118 s each on one H100.", "HSE06 saddle search and single point, in our DFT code, 3 runs (150 atoms): 28 to 32 s each on one H100.", "r²SCAN relaxation and single point, in our DFT code, 3 runs (150 atoms): 170 to 340 s each on 8 vCPUs (AMD EPYC, Intel Xeon).", "HSE06 relaxation and single point, in our DFT code, 3 runs (150 atoms): 23 to 30 s each on one H100.", "the whole cell's rough r²SCAN force constants, by finite differences, in our DFT code, 4 runs (150 atoms): 159 to 199 s each on one H100."]}